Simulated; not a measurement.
{"material": "P6₃/mmc C(0001) on P2₁2₁2₁ GeF₂(011)", "family": "metals on semiconductors and insulators", "design": {"substrate": "GeF2", "film": "C P6_3/mmc", "fit": 1}, "method": "One abrupt interface between two stoichiometric slabs in vacuum, at 0 K, with the film strained to the substrate. Indices are on the axes of each space group's standard setting. Each crystal was relaxed beforehand in r²SCAN+rVV10 in VASP. The learned potential PET-MAD ranked its faces and endings, and with D3 chose the arrangement, and but for magnetic metals and some other magnets set the film's thinning and inner displacements and each slab's far face, which DFT holds as they are. r²SCAN+rVV10 in our DFT code (PAW, 480 eV, dipole correction) relaxed up to 6 Å on each side of the interface, and the same atoms of each slab alone, for up to three pairs of endings. The values are those of the pair with the highest work of separation less the cost of its two cuts, which is the potential's less what the bare slabs gain in DFT. Band edges are those of the unstrained bulk crystals in HSE06, plus any spin–orbit shift from r²SCAN in VASP, lined up by the atoms' potentials in each slab's middle, and followed to the interface along any field there.", "check_against_measurements": {"summary": "The barriers were compared with published measurements on 249 pairs, whatever face was measured and with a pair's two barriers related by its measured gap, and were 0.45 eV off for electrons and 0.53 for holes (root mean square), with the largest misses on wide gaps. Their differences between two substrates under one metal beat predicting none, though for electrons only narrowly without the gaps of over 5 eV, but those between two metals on one substrate didn't: they were 0.44 eV off against 0.38, though 70% of those measured at 0.2 eV or more had the right sign. The works were compared with those of 62 pairs, mostly from liquid drops on ceramics or glass and then raised by 28% (the median by which the solid metals' calculated surface energies exceed their liquids' measured surface tensions), and were 0.76 J/m² too high on average, most of all on nitrides, SiC and diamond, and their differences were worse than predicting none (1.04 against 0.54 J/m²). The dipole is unchecked. Where two metals' barriers were calculated to differ by 0.65 eV or more, the measured difference was typically a third of that, so a ranking of metals is the calculation's, and may not hold in real contacts. The 25 electron barriers that were calculated at 0.6 eV or less, with 1.5 eV or more for holes, were 0.5 eV too low on average. About a fifth of the library was added after this comparison: most of its magnets, ordered alloys and semimetals, every crystal of over 24 atoms, and those with Pr, Nd or a noble gas. Eleven electron barriers with those metals, seven of them Cr's, were then 0.77 eV off, or 0.43 without Cr on BN, which was 2.2 eV too low. Three more were stopped unfinished.", "properties": {"electron barrier": {"bar": "missed, with an error in a change of substrate of 0.63 eV, against a bar of 0.40 and 1.31 for predicting no change", "least_change_taken_as_resolved": "0.65 eV"}, "hole barrier": {"bar": "missed, with an error in a change of substrate of 0.80 eV, against a bar of 0.40 and 1.71 for predicting no change", "least_change_taken_as_resolved": "0.8 eV"}}, "failed": {"a barrier's change between two metals on one substrate": "an error of 0.44 eV, against a bar of 0.40 and 0.38 for predicting no change", "work of separation": "an error in a change of 1.04 J/m², against a bar of 0.45 and 0.54 for predicting no change"}}, "known_limit": "Against measurements of liquid metals on crystals with a gap, this method's works of separation did worse than predicting no change. They are those of ideal, clean faces, and can be many times the measured ones, above all on diamond, SiC and nitrides.", "warnings": ["Nothing tests how far the two crystals would react in time, or whether this interface could be grown. Other faces, endings or oxygen contents can give very different values."], "caution": "Some of these results are doubtful; see the notes after them.", "substrate": {"formula": "GeF2", "space_group": "P2_12_12_1", "lattice_lengths_A": [4.41, 5.09, 7.952], "face": "(011)", "cells_in_the_ending": 1, "outer_planes_before_relaxing": "GeF, F at 0.4 Å, F₂ at 0.9 Å, Ge at 1.1 Å", "on_the_relaxed_bare_face": "each element's outermost atom lies at a depth of 0.0 Å for Ge and 0.0 Å for F", "hse06_gap_eV": 5.14, "r2scan_rvv10_gap_without_spin_orbit_coupling_eV": 4.42, "spin_orbit_coupling_included": true, "bare_ionisation_energy_eV": 7.35, "bare_electron_affinity_eV": 2.21}, "film": {"formula": "C", "space_group": "P6_3/mmc", "lattice_lengths_A": [2.456, 2.456, 6.64], "face": "(0001)", "cells_in_the_ending": 1, "outer_planes_before_relaxing": "C₂, C₂ at 3.3 Å", "note": "The lattice lengths are the unstrained crystal's, and the bare levels the strained film's.", "bare_work_function_eV": 4.27}, "fit": "8 cells of C(0001) on 1 of GeF₂(011), with [1-100] along [100], in 41.6 Å² and 124 atoms; the film is strained by +3.7% and −3.9% in the plane and +0.0% along its normal", "values": {"electron_barrier_eV": 2.26, "hole_barrier_eV": 2.88, "work_of_separation_J_per_m2": 0.27, "shortest_distance_across_A": 3.1, "interface_dipole_eV": -0.2}, "standard_errors": {"electron_barrier_eV": 0.09, "hole_barrier_eV": 0.09, "interface_dipole_eV": 0.09}, "definitions": {"electron_barrier_eV": "The substrate's conduction edge less the Fermi level.", "hole_barrier_eV": "The Fermi level less the substrate's valence edge.", "work_of_separation_J_per_m2": "The energy to part the interface into two relaxed slabs, with the film still strained.", "shortest_distance_across_A": "The shortest distance between an atom of the substrate and one of the film.", "interface_dipole_eV": "How far joining raises the film's levels against the substrate's, from where a common vacuum level puts them.", "standard_errors": "Rough allowances for tied endings, a field in a slab, charge in r²SCAN's bands or a semimetal's gap on the k-mesh. They aren't statistical, and leave out the method's own error."}, "search": ["the learned potential PET-MAD, with D3's dispersion, relaxed 32 placings, and has a work of separation of 0.19 J/m² for this one", "GeF₂ ends, before relaxing and in one cell of its face, in GeF, F at 0.4 Å, F₂ at 0.9 Å, Ge at 1.1 Å", "C ends, before relaxing and in one cell of its face, in C₂, C₂ at 3.3 Å"], "other_endings": [], "bonding": "shortest distance across 3.10 Å (C–F, the film's atom first); contacts within 1.17 times their covalent radii and 0.7 Å of both atoms' shortest: none", "structure": {"cell_A": [[4.41, 0.0, 0.0], [0.0, 9.442, 0.0], [0.0, 0.0, 48.0]], "symbols": "Ge F F F F Ge Ge F F F F Ge Ge F F F F Ge Ge F F F F Ge Ge F F F F Ge Ge F F F F Ge Ge F F F F Ge Ge F F F F Ge Ge F F F F Ge Ge F F F F Ge C C C C C C C C C C C C C C C C C C C C C C C C C C C C C C C C C C C C C C C C C C C C C C C C C C C C C C C C C C C C C C C C", "substrate_atoms": 60, "positions_from_the_learned_potential_A": [[1.31, 5.54, 7.24], [0.35, 3.98, 7.27], [1.91, 8.5, 7.45], [0.21, 1.14, 7.77], [4.38, 6.39, 8.16], [3.22, 2.32, 8.13], [1.01, 8.97, 8.89], [2.07, 5.08, 9.05], [2.42, 0.84, 9.31], [4.08, 2.85, 9.73], [2.61, 7.48, 10.02], [3.39, 5.87, 10.27], [1.1, 2.68, 11.38], [0.31, 1.01, 11.65], [1.89, 5.62, 11.81], [0.18, 7.77, 12.17], [4.23, 3.47, 12.44], [3.28, 9.05, 12.48], [1.08, 6.04, 13.48], [2.03, 2.18, 13.52], [2.38, 7.33, 13.79], [4.1, 0.06, 14.13], [2.52, 4.69, 14.26], [3.33, 3.0, 14.55], [1.13, 9.35, 15.69], [0.31, 7.66, 15.98], [1.89, 2.85, 16.11], [0.18, 5.02, 16.45], [4.23, 0.73, 16.73], [3.28, 6.31, 16.76], [1.08, 3.3, 17.76], [2.03, 8.88, 17.8], [2.38, 4.58, 18.07], [4.1, 6.75, 18.42], [2.52, 1.95, 18.55], [3.33, 0.26, 18.84], [1.13, 6.6, 19.97], [0.31, 4.91, 20.26], [1.89, 0.11, 20.4], [0.18, 2.28, 20.74], [4.23, 7.42, 21.01], [3.28, 3.56, 21.05], [1.08, 0.55, 22.05], [2.03, 6.13, 22.09], [2.37, 1.81, 22.38], [4.1, 3.98, 22.7], [2.51, 8.59, 22.88], [3.33, 6.93, 23.14], [1.21, 3.74, 24.24], [0.4, 2.15, 24.55], [1.92, 6.78, 24.85], [0.24, 8.77, 25.31], [4.29, 4.59, 25.4], [3.23, 0.62, 25.69], [1.06, 7.26, 26.45], [2.19, 3.24, 26.33], [2.46, 8.46, 26.85], [4.1, 1.11, 27.16], [2.64, 5.61, 27.29], [3.59, 4.05, 27.22], [1.26, 3.9, 40.76], [4.22, 3.9, 40.76], [1.15, 3.91, 37.2], [0.4, 5.09, 37.2], [1.19, 3.87, 33.83], [4.14, 3.87, 33.83], [1.0, 3.78, 30.44], [0.25, 4.97, 30.43], [1.26, 6.26, 40.76], [4.22, 6.26, 40.76], [1.15, 6.27, 37.2], [0.4, 7.45, 37.2], [1.19, 6.24, 33.74], [4.14, 6.24, 33.74], [1.0, 6.15, 30.31], [0.25, 7.32, 30.14], [3.47, 5.08, 40.76], [2.01, 5.08, 40.76], [3.35, 5.09, 37.2], [2.6, 6.27, 37.2], [3.4, 5.06, 33.82], [1.94, 5.06, 33.82], [3.21, 4.96, 30.44], [2.46, 6.15, 30.31], [1.26, 8.62, 40.76], [4.22, 8.62, 40.76], [1.15, 8.63, 37.2], [0.4, 0.37, 37.2], [1.19, 8.6, 33.59], [4.14, 8.6, 33.59], [1.0, 8.5, 30.02], [0.25, 0.24, 30.03], [3.47, 7.44, 40.76], [2.01, 7.44, 40.76], [3.35, 7.45, 37.2], [2.6, 8.63, 37.2], [3.4, 7.42, 33.65], [1.94, 7.41, 33.65], [3.2, 7.32, 30.14], [2.46, 8.5, 30.03], [1.26, 1.54, 40.76], [4.22, 1.54, 40.76], [1.15, 1.55, 37.2], [0.4, 2.73, 37.2], [1.19, 1.52, 33.68], [4.14, 1.52, 33.68], [1.0, 1.42, 30.15], [0.25, 2.59, 30.32], [3.47, 0.36, 40.76], [2.01, 0.36, 40.76], [3.35, 0.37, 37.2], [2.6, 1.55, 37.2], [3.4, 0.34, 33.6], [1.94, 0.34, 33.6], [3.2, 0.24, 30.03], [2.46, 1.42, 30.15], [3.47, 2.72, 40.76], [2.01, 2.72, 40.76], [3.35, 2.73, 37.2], [2.6, 3.91, 37.2], [3.4, 2.69, 33.77], [1.94, 2.69, 33.77], [3.2, 2.59, 30.32], [2.46, 3.78, 30.43]], "relaxed_positions_A": [[1.31, 5.54, 7.24], [0.35, 3.98, 7.27], [1.91, 8.5, 7.45], [0.21, 1.14, 7.77], [4.38, 6.39, 8.16], [3.22, 2.32, 8.13], [1.01, 8.97, 8.89], [2.07, 5.08, 9.05], [2.42, 0.84, 9.31], [4.08, 2.85, 9.73], [2.61, 7.48, 10.02], [3.39, 5.87, 10.27], [1.1, 2.68, 11.38], [0.31, 1.01, 11.65], [1.89, 5.62, 11.81], [0.18, 7.77, 12.17], [4.23, 3.47, 12.44], [3.28, 9.05, 12.48], [1.08, 6.04, 13.48], [2.03, 2.18, 13.52], [2.38, 7.33, 13.79], [4.1, 0.06, 14.13], [2.52, 4.69, 14.26], [3.33, 3.0, 14.55], [1.13, 9.35, 15.69], [0.31, 7.66, 15.98], [1.89, 2.85, 16.11], [0.18, 5.02, 16.45], [4.23, 0.73, 16.73], [3.28, 6.31, 16.76], [1.08, 3.3, 17.76], [2.03, 8.88, 17.8], [2.38, 4.58, 18.07], [4.1, 6.75, 18.42], [2.52, 1.95, 18.55], [3.33, 0.26, 18.84], [1.13, 6.6, 19.97], [0.31, 4.91, 20.26], [1.89, 0.11, 20.4], [0.18, 2.28, 20.74], [4.23, 7.42, 21.01], [3.28, 3.56, 21.05], [1.08, 0.55, 22.05], [2.03, 6.13, 22.09], [2.37, 1.83, 22.35], [4.1, 4.01, 22.69], [2.52, 8.61, 22.84], [3.32, 6.95, 23.12], [1.2, 3.78, 24.22], [0.42, 2.16, 24.48], [1.88, 6.82, 24.76], [0.26, 8.85, 25.2], [4.27, 4.6, 25.36], [3.26, 0.7, 25.56], [1.06, 7.34, 26.38], [2.15, 3.31, 26.28], [2.47, 8.51, 26.73], [4.09, 1.22, 27.04], [2.59, 5.71, 27.15], [3.53, 4.14, 27.18], [1.25, 3.84, 40.53], [4.2, 3.84, 40.53], [1.13, 3.85, 36.97], [0.39, 5.03, 36.97], [1.15, 3.85, 33.7], [4.11, 3.85, 33.7], [1.04, 3.75, 30.34], [0.29, 4.94, 30.35], [1.25, 6.2, 40.53], [4.2, 6.2, 40.53], [1.13, 6.21, 36.97], [0.39, 7.39, 36.97], [1.15, 6.21, 33.62], [4.11, 6.21, 33.62], [1.04, 6.12, 30.24], [0.29, 7.3, 30.06], [3.45, 5.02, 40.53], [2.0, 5.02, 40.53], [3.34, 5.03, 36.97], [2.59, 6.21, 36.97], [3.36, 5.03, 33.7], [1.9, 5.03, 33.7], [3.24, 4.94, 30.36], [2.5, 6.12, 30.24], [1.25, 8.56, 40.53], [4.2, 8.56, 40.53], [1.13, 8.57, 36.97], [0.39, 0.31, 36.97], [1.15, 8.57, 33.42], [4.11, 8.57, 33.42], [1.04, 8.48, 29.93], [0.29, 0.22, 29.91], [3.45, 7.38, 40.53], [2.0, 7.38, 40.53], [3.34, 7.39, 36.97], [2.59, 8.57, 36.97], [3.36, 7.39, 33.5], [1.9, 7.39, 33.5], [3.25, 7.29, 30.07], [2.5, 8.47, 29.93], [1.25, 1.48, 40.53], [4.2, 1.48, 40.53], [1.13, 1.49, 36.97], [0.39, 2.67, 36.97], [1.15, 1.49, 33.51], [4.11, 1.49, 33.51], [1.04, 1.4, 30.03], [0.29, 2.57, 30.2], [3.45, 0.3, 40.53], [2.0, 0.3, 40.53], [3.34, 0.31, 36.97], [2.59, 1.49, 36.97], [3.36, 0.31, 33.42], [1.9, 0.31, 33.42], [3.24, 0.22, 29.92], [2.5, 1.4, 30.03], [3.45, 2.66, 40.53], [2.0, 2.66, 40.53], [3.34, 2.67, 36.97], [2.59, 3.85, 36.97], [3.36, 2.67, 33.62], [1.9, 2.66, 33.62], [3.25, 2.57, 30.2], [2.5, 3.75, 30.34]], "largest_force_eV_per_A": 0.124}, "notes_on_the_results": {"warnings": ["C has few states at its Fermi level, which its faces, strain or doping can therefore move, and it's calculated without spin–orbit coupling. On this k-mesh its slab shows a gap of 0.19 eV, within which that level is unsure, and the standard errors allow half of it."]}, "run_times": ["structure search with the learned potential PET-MAD and D3 (124 atoms): 445 s on 16 vCPUs (AMD EPYC).", "r²SCAN+rVV10 potentials and edges of a bulk crystal in our DFT code (12 atoms): 6 s on 16 vCPUs (AMD EPYC).", "HSE06 band edges of a bulk crystal in our DFT code (12 atoms): 11 s on 16 vCPUs (AMD EPYC).", "r²SCAN+rVV10 relaxation of a slab in our DFT code, 3 runs (60 to 124 atoms): 80 to 505 s each on 16 vCPUs (AMD EPYC, Intel Xeon).", "r²SCAN+rVV10 single point of a slab in our DFT code (124 atoms): 365 s on 60 vCPUs (Intel Xeon).", "r²SCAN+rVV10 single point of a slab in our DFT code, 2 runs (60 to 64 atoms): 100 to 174 s each on 16 vCPUs (AMD EPYC)."]}